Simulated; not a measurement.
{"material": "amorphous Si₅₇Ta₄₃ oxynitride with 11% N", "family": "silicate, aluminate and oxynitride glasses", "design": {"Al": 0, "Mg": 0, "Sr": 0, "La": 0, "Y": 0, "Sc": 0, "Ta": 43, "Ti": 0, "nitrogen": 11}, "nominal_atomic_percent": {"Si": 18.39, "Ta": 13.87, "O": 60.29, "N": 7.45}, "method": "One small cell of this glass, which a learned potential quenched from the melt. r²SCAN in the DFT code relaxed the atoms without spin, in a cell whose volume the potential had set, and HSE06 was run on the result. A gap lies between a cell's highest filled and lowest empty levels at Γ, so tail and defect states count. The formation energy is from the elements' crystals and O₂ and N₂ molecules, with no correction. The quench is many orders of magnitude faster than any real melt's, and the glass has no hydrogen or pores, so a deposited film may be denser or lighter. This composition may crystallise, unmix or lose nitrogen when it is really melted.", "check_against_measurements": "None of these values has been checked against measurements.", "atoms_in_the_cell": {"N": 6, "O": 51, "Si": 15, "Ta": 12}, "shows_crystalline_order": false, "formation_energy_ev_per_atom": -2.673, "r2scan_gap_ev": 2.917, "hse06_gap_ev": 3.792, "relaxation": {"converged": true, "steps": 13, "energy_change_ev": -0.361, "largest_force_left_ev_per_angstrom": 0.049}, "structure_from_the_learned_potential": {"cubic_cell_side_angstrom": 10.901, "positions_angstrom": {"N": [[8.021, 10.881, 3.279], [4.386, 7.469, 0.918], [0.93, 8.969, 7.604], [8.277, 3.148, 3.942], [9.516, 1.859, 6.455], [7.556, 2.691, 1.214]], "O": [[8.932, 6.643, 5.149], [4.956, 9.599, 10.051], [3.406, 9.702, 6.375], [1.279, 3.4, 2.704], [6.809, 2.512, 7.927], [9.501, 10.552, 7.736], [4.509, 1.508, 6.91], [9.363, 8.044, 7.425], [9.761, 1.231, 1.088], [3.486, 7.362, 7.747], [1.85, 0.531, 2.451], [5.157, 5.951, 4.4], [2.416, 8.783, 10.359], [0.583, 8.983, 1.739], [1.718, 6.837, 1.123], [7.052, 7.075, 6.987], [10.457, 1.362, 3.819], [6.321, 5.826, 1.999], [9.836, 4.186, 10.228], [5.726, 0.727, 1.942], [5.753, 3.636, 3.284], [3.389, 3.948, 4.14], [3.209, 5.839, 10.051], [10.408, 9.278, 9.785], [0.958, 2.239, 0.328], [3.355, 5.016, 1.721], [0.242, 2.152, 8.599], [6.958, 8.072, 9.467], [5.473, 3.671, 5.861], [6.971, 1.229, 5.857], [8.703, 1.516, 9.524], [6.287, 8.608, 3.241], [3.576, 2.48, 1.855], [8.845, 5.526, 2.657], [1.426, 1.219, 6.396], [0.077, 5.471, 8.263], [6.858, 10.54, 8.405], [3.672, 9.993, 1.395], [10.46, 6.75, 10.423], [7.899, 9.038, 5.341], [2.815, 4.867, 7.807], [5.463, 5.905, 8.676], [8.859, 8.2, 3.051], [7.335, 10.348, 0.09], [3.311, 7.459, 3.29], [1.442, 6.337, 6.182], [0.108, 6.695, 3.471], [3.813, 0.678, 4.279], [1.507, 8.776, 4.719], [0.767, 3.706, 6.521], [8.274, 5.866, 9.005]], "Si": [[5.925, 2.308, 6.602], [3.201, 6.253, 0.691], [3.811, 5.984, 8.538], [9.372, 6.722, 3.571], [7.768, 9.239, 3.71], [2.867, 3.748, 2.602], [9.838, 5.62, 9.421], [8.328, 7.719, 6.223], [4.95, 4.341, 4.473], [6.556, 9.633, 9.726], [1.28, 5.084, 7.21], [0.211, 2.232, 6.952], [6.913, 6.702, 8.571], [3.904, 8.941, 0.187], [10.284, 9.213, 8.122]], "Ta": [[5.23, 7.1, 2.783], [8.133, 0.992, 7.799], [1.481, 7.888, 3.08], [2.124, 8.148, 6.552], [3.163, 0.566, 6.034], [7.445, 4.114, 2.483], [7.612, 0.798, 1.452], [3.896, 0.701, 2.364], [0.66, 8.26, 10.896], [8.691, 1.542, 4.632], [10.241, 2.369, 10.256], [0.482, 1.706, 2.202]]}}, "structure_relaxed_by_dft": {"cubic_cell_side_angstrom": 10.901, "positions_angstrom": {"N": [[8.054, 10.874, 3.268], [4.386, 7.465, 0.949], [0.934, 8.998, 7.557], [8.159, 3.371, 4.275], [9.519, 1.857, 6.434], [7.711, 2.636, 1.463]], "O": [[8.944, 6.604, 5.142], [4.959, 9.602, 10.085], [3.408, 9.767, 6.362], [1.307, 3.441, 2.618], [6.749, 2.489, 7.953], [9.45, 10.511, 7.723], [4.477, 1.52, 6.876], [9.397, 7.986, 7.416], [9.827, 1.121, 0.954], [3.413, 7.395, 7.803], [1.839, 0.575, 2.492], [5.064, 5.941, 4.413], [2.423, 8.739, 10.366], [0.524, 8.976, 1.702], [1.726, 6.836, 1.136], [7.066, 7.04, 6.978], [10.319, 1.596, 3.663], [6.405, 5.879, 2.156], [9.808, 4.133, 10.22], [5.75, 0.701, 1.898], [5.719, 3.64, 3.271], [3.365, 3.89, 4.132], [3.19, 5.837, 10.056], [10.456, 9.215, 9.741], [0.972, 2.311, 0.287], [3.438, 5.034, 1.743], [0.292, 2.125, 8.534], [6.946, 8.065, 9.448], [5.435, 3.682, 5.871], [6.955, 1.26, 5.848], [8.677, 1.549, 9.469], [6.282, 8.605, 3.293], [3.598, 2.478, 1.808], [8.921, 5.453, 2.665], [1.432, 1.225, 6.294], [0.06, 5.423, 8.279], [6.846, 10.539, 8.415], [3.612, 10.0, 1.398], [10.451, 6.697, 10.456], [7.939, 9.01, 5.348], [2.804, 4.888, 7.795], [5.438, 5.922, 8.667], [8.855, 8.149, 3.051], [7.364, 10.304, 0.092], [3.242, 7.441, 3.335], [1.393, 6.39, 6.227], [0.14, 6.676, 3.499], [3.902, 0.667, 4.216], [1.447, 8.833, 4.702], [0.785, 3.715, 6.486], [8.261, 5.854, 9.025]], "Si": [[5.905, 2.324, 6.607], [3.203, 6.255, 0.7], [3.783, 6.006, 8.541], [9.396, 6.679, 3.574], [7.794, 9.217, 3.719], [2.894, 3.747, 2.573], [9.827, 5.588, 9.439], [8.347, 7.674, 6.217], [4.909, 4.329, 4.477], [6.556, 9.625, 9.729], [1.263, 5.097, 7.203], [0.224, 2.231, 6.882], [6.905, 6.692, 8.562], [3.905, 8.932, 0.204], [10.267, 9.195, 8.093]], "Ta": [[5.225, 7.095, 2.823], [8.1, 0.995, 7.796], [1.458, 7.921, 3.097], [2.126, 8.171, 6.536], [3.177, 0.596, 5.945], [7.479, 4.098, 2.64], [7.724, 0.736, 1.48], [3.962, 0.716, 2.318], [0.667, 8.206, 10.9], [8.646, 1.67, 4.652], [10.3, 2.34, 10.181], [0.509, 1.745, 2.142]]}}, "run_times": ["a learned potential's quench at 7 K/ps in LAMMPS, 4 melts to a run, 4 runs (403 atoms): 3,214 to 3,828 s each on 4 vCPUs (AMD EPYC).", "a learned potential's quench of 6 small cells in LAMMPS (84 atoms): 272 s on 4 vCPUs (AMD EPYC).", "r²SCAN relaxation, 6 runs (77 to 84 atoms): 51 to 105 s each on 16 vCPUs (Intel Xeon).", "r²SCAN single point, 6 runs (77 to 84 atoms): 8 to 19 s each on 16 vCPUs (Intel Xeon).", "HSE06 single point, 6 runs (77 to 84 atoms): 23 to 43 s each on 16 vCPUs (Intel Xeon)."]}